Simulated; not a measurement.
{"series": "Single impacts of Ar at 50 eV on bare TiN(100), aimed at point 1 of an evenly scattered sequence", "what_changes": "the angle from the normal", "about": "These values are gathered from the members' own records, and the series may have further members that aren't given here. A pair of members is compared in the methods that have both. The methods disagree on it if two put it in opposite orders, each by more than any stated margin, and it's otherwise too close to tell if one is within that margin. Signs are counted likewise. A percentage is null where the mean size is within the margin. Agreement between methods doesn't show that they're right.", "quantities": [{"quantity": "the share of its energy that the projectile takes away, in %", "methods_and_checks": ["Each value is from one trajectory of a neutral atom into a slab at rest, by Born–Oppenheimer dynamics in VASP in the functional that is named. It hasn't been checked against measurements. The periodic cells are small, which can change what leaves and the damage. Such cells were tested against much larger ones with Ar, on a learned potential. Where either cell lost an atom off its top, both lost as many in about 70%. The counts of broken bonds differed by 28% of their mean. Bonds are judged by distance."], "members": [{"member": "0°", "note": "In r²SCAN: The Ar is reflected, and keeps 7.13 eV (14.3% of its energy). Nothing else leaves within 370 fs. Once relaxed, atoms of the slab that have moved by over 1 Å: 2 N (the deepest began level with the host's top), of which 1 took a like atom's place. The furthest move is 2.95 Å. Bonds between its remaining atoms that are broken: 6 Ti–N. New ones: 3 Ti–N (2.03 to 2.23 Å).", "r²SCAN": 14.3}, {"member": "30°", "note": "In r²SCAN: The Ar is reflected, and keeps 5.14 eV (10.3% of its energy). Nothing else leaves within 431 fs. Once relaxed, atoms of the slab that have moved by over 1 Å: 2 N (the deepest began level with the host's top), of which 1 took a like atom's place. The furthest move is 2.95 Å. Bonds between its remaining atoms that are broken: 6 Ti–N. New ones: 3 Ti–N (2.04 to 2.23 Å).", "r²SCAN": 10.3}, {"member": "55°", "note": "In r²SCAN: The Ar is reflected, and keeps 25.20 eV (50.4% of its energy). Nothing else leaves within 347 fs. No bond is left broken or new.", "r²SCAN": 50.4}, {"member": "75°", "note": "In r²SCAN: The Ar is reflected, and keeps 45.44 eV (90.9% of its energy). Nothing else leaves within 213 fs. No bond is left broken or new.", "r²SCAN": 90.9}]}, {"quantity": "the projectile's greatest depth beneath the host's highest atom, in Å", "methods_and_checks": ["Each value is from one trajectory of a neutral atom into a slab at rest, by Born–Oppenheimer dynamics in VASP in the functional that is named. It hasn't been checked against measurements."], "members": [{"member": "0°", "r²SCAN": 0.62}, {"member": "30°", "r²SCAN": 0.23}, {"member": "55°", "r²SCAN": -1.03}, {"member": "75°", "r²SCAN": -1.76}]}, {"quantity": "the greatest kinetic energy of any of the slab's atoms, in eV", "methods_and_checks": ["Each value is from one trajectory of a neutral atom into a slab at rest, by Born–Oppenheimer dynamics in VASP in the functional that is named. It hasn't been checked against measurements."], "members": [{"member": "0°", "r²SCAN": 13.63}, {"member": "30°", "r²SCAN": 18.18}, {"member": "55°", "r²SCAN": 7.35}, {"member": "75°", "r²SCAN": 1.58}]}, {"quantity": "the potential energy at the step with the greatest force on the projectile, in eV", "methods_and_checks": ["Single points in VASP on structures from one r²SCAN trajectory for each member, counted from the slab at rest and the projectile far away. All the methods share those structures, and what an impact leaves is partly chance, so their agreement doesn't make a jump between members a trend. No such energy has been checked against a measurement."], "members": [{"member": "0°", "r²SCAN": 23.13, "r²SCAN+rVV10": 22.91, "PBEsol": 21.78, "RPBE": 23.69}, {"member": "30°", "r²SCAN": 18.48, "r²SCAN+rVV10": 18.25, "PBEsol": 17.25, "RPBE": 19.01}, {"member": "55°", "r²SCAN": 18.27, "r²SCAN+rVV10": 18.05, "PBEsol": 17.2, "RPBE": 18.94}, {"member": "75°", "r²SCAN": 3.57, "r²SCAN+rVV10": 3.4, "PBEsol": 3.24, "RPBE": 3.94}], "agreement": {"margin": 0.2, "all methods": {"on_each_member's_sign": {"agree": 4, "disagree": 0}, "on_each_pair's_order": {"agree": 5, "disagree": 0, "too_close_to_tell": 1}}, "r²SCAN+rVV10 against r²SCAN": {"on_each_member's_sign": {"agree": 4, "disagree": 0}, "on_each_pair's_order": {"agree": 5, "disagree": 0, "too_close_to_tell": 1}, "mean_difference": -0.21, "mean_absolute_difference_as_percent_of_the_mean_size": 1.3, "mean_absolute_difference_in_changes_between_members_as_percent_of_their_mean_size": 0.3}, "PBEsol against r²SCAN": {"on_each_member's_sign": {"agree": 4, "disagree": 0}, "on_each_pair's_order": {"agree": 5, "disagree": 0, "too_close_to_tell": 1}, "mean_difference": -0.995, "mean_absolute_difference_as_percent_of_the_mean_size": 6.3, "mean_absolute_difference_in_changes_between_members_as_percent_of_their_mean_size": 5.5}, "RPBE against r²SCAN": {"on_each_member's_sign": {"agree": 4, "disagree": 0}, "on_each_pair's_order": {"agree": 5, "disagree": 0, "too_close_to_tell": 1}, "mean_difference": 0.533, "mean_absolute_difference_as_percent_of_the_mean_size": 3.4, "mean_absolute_difference_in_changes_between_members_as_percent_of_their_mean_size": 1.6}}}, {"quantity": "the lasting energy of the relaxed slab and of all that left it, in eV", "methods_and_checks": ["Single points in VASP on structures from one r²SCAN trajectory for each member, counted from the slab at rest and the projectile far away. All the methods share those structures, and what an impact leaves is partly chance, so their agreement doesn't make a jump between members a trend. No such energy has been checked against a measurement. The periodic cells are small, which can change what leaves and the damage. Such cells were tested against much larger ones with Ar, on a learned potential. Where either cell lost an atom off its top, both lost as many in about 70%. The counts of broken bonds differed by 28% of their mean. Bonds are judged by distance."], "members": [{"member": "0°", "note": "One k-point couples the damage to its periodic images, so each method's value includes +0.20 eV, by which a shifted 2×2 mesh changes r²SCAN's on the same structures.", "r²SCAN": 4.74, "r²SCAN+rVV10": 4.82, "PBEsol": 4.87, "RPBE": 4.36}, {"member": "30°", "note": "One k-point couples the damage to its periodic images, so each method's value includes +0.19 eV, by which a shifted 2×2 mesh changes r²SCAN's on the same structures.", "r²SCAN": 4.73, "r²SCAN+rVV10": 4.81, "PBEsol": 4.85, "RPBE": 4.34}, {"member": "55°", "note": "No bond is left broken or new."}, {"member": "75°", "note": "No bond is left broken or new."}], "agreement": {"margin": 0.3, "all methods": {"on_each_member's_sign": {"agree": 2, "disagree": 0}, "on_each_pair's_order": {"agree": 0, "disagree": 0, "too_close_to_tell": 1}}, "r²SCAN+rVV10 against r²SCAN": {"on_each_member's_sign": {"agree": 2, "disagree": 0}, "on_each_pair's_order": {"agree": 0, "disagree": 0, "too_close_to_tell": 1}, "mean_difference": 0.08, "mean_absolute_difference_as_percent_of_the_mean_size": 1.7, "mean_absolute_difference_in_changes_between_members_as_percent_of_their_mean_size": null}, "PBEsol against r²SCAN": {"on_each_member's_sign": {"agree": 2, "disagree": 0}, "on_each_pair's_order": {"agree": 0, "disagree": 0, "too_close_to_tell": 1}, "mean_difference": 0.125, "mean_absolute_difference_as_percent_of_the_mean_size": 2.6, "mean_absolute_difference_in_changes_between_members_as_percent_of_their_mean_size": null}, "RPBE against r²SCAN": {"on_each_member's_sign": {"agree": 2, "disagree": 0}, "on_each_pair's_order": {"agree": 0, "disagree": 0, "too_close_to_tell": 1}, "mean_difference": -0.385, "mean_absolute_difference_as_percent_of_the_mean_size": 8.1, "mean_absolute_difference_in_changes_between_members_as_percent_of_their_mean_size": null}}}]}